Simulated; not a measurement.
{"formula": "Ba2Ca2P2Se", "space_group": "I4/mmm", "property": "lattice thermal conductivity", "of": {"temperature_K": 300}, "method": {"name": "harmonic phonons by finite displacements in r²SCAN+rVV10", "program": "Our DFT code for the forces and phonopy 4.13 for the interpolation, with our own scripts for the force constants and sums", "known_error": "In our tests of r²SCAN, 11 of 136 crystals with a measured structure had an imaginary mode, and in 7 crystals whose lowest mode was at 20i to 73i cm⁻¹, VASP's lay within 9 cm⁻¹ of it."}, "notes": ["Wavevectors q are in the reciprocal axes of the conventional cell."], "caution": "The crystal's structure or ground state is in some doubt; see the notes after the results.", "structure": {"cell": {"a": 5.207, "c": 16.902}, "sites": [["Ba", "4e", 0, 0, 0.1854], ["Ca", "4c", 0, 0.5, 0], ["P", "4e", 0, 0, 0.3754], ["Se", "2a", 0, 0, 0]], "relaxed_in": "r²SCAN+rVV10", "starting_structure": "a guess, made by putting other elements into a structure that a learned potential had relaxed, and scaling its cell"}, "values": {"conductivity_W_per_m_K": null}, "ground_state": {"method": "r²SCAN+rVV10", "program": "our DFT code", "energy_above_hull_meV_per_atom": 349, "magnetic_order": "none"}, "notes_on_the_results": {"notes": ["No conductivity was calculated, since the Boltzmann equation needs every phonon to be real.", "There are imaginary modes at 4 of the 4 wavevectors that were calculated. The lowest calculated mode is 129i cm⁻¹ at q = (1/2, 1/2, 0). It has 100% of its kinetic energy on Ca, and moves the atoms mostly perpendicular to c. Ca moves furthest. So the crystal would distort at 0 K, unless zero-point motion prevents it. Heat can make such a structure stable, which harmonic phonons can't show.", "The remaining notes are on the crystal's structure and ground state.", "At its size, the gap in r²SCAN+rVV10 is typically 20 to 40% too narrow, by our tests, and can be under half the real one."]}, "run_times": {"this_property": ["Our DFT code, r²SCAN+rVV10 single point (7 atoms, 256 k-points): 14 s on 4 vCPUs (AMD EPYC).", "Our DFT code, r²SCAN+rVV10 single point, 24 runs: from 11 s (7 atoms, 256 k-points) to 39 s (14 atoms, 128 k-points) on 16 vCPUs (AMD EPYC), summing to 8.8 min.", "Our DFT code, r²SCAN DFPT permittivity and Born charges with their ground state (7 atoms, 100 k-points, further k-points of its own for the field's response): 27 s on 16 vCPUs (AMD EPYC).", "phonopy, phonon spectrum and thermal properties from given force constants (7 atoms): 2 s on 4 vCPUs (AMD EPYC).", "phonopy, phonon density of states from given force constants (7 atoms): 1 s on 4 vCPUs (AMD EPYC).", "Together these used 2.5 vCPU-hours."]}}